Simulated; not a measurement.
{"property": "nucleation of a metal on a surface: a small cluster, flat against heaped", "metal": "Al", "atoms": 4, "substrate": "α-cristobalite SiO₂(101) with 4.9 single silanols per nm²", "series": ["Al clusters on α-cristobalite SiO₂(101) with 4.9 single silanols per nm², by the number of atoms", "Clusters of 4 atoms on α-cristobalite SiO₂(101) with 4.9 single silanols per nm², by the metal", "Clusters of 4 Al atoms, by the substrate"], "slab": "The slab was cut from the bulk crystal, with two sheets of tetrahedra. Its lowest layers are held at the bulk's places, and their cut bonds are capped with H. Its top was annealed with the learned potential PET-MAD-S 1.6, and r²SCAN+rVV10 then chose among several forms. Its cell has 112 atoms.", "method": "Plane-wave PAW DFT, with a dipole correction, a 2×2 k-mesh and 0.03 eV of Gaussian smearing, from which the energies are extrapolated to none. r²SCAN+rVV10 (cutoff 570 eV) chose the structures. PBEsol (510 eV) and rev-vdW-DF2 (510 eV) relaxed those again wherever they give a value, with no wider search. All are on r²SCAN+rVV10's lattice. HSE06+D3(BJ) (510 eV) gives single points on r²SCAN+rVV10's structures. In the DFT code each final energy had a search for lower electronic states with collinear spins, which doesn't try every magnetic order. There is no spin–orbit, zero-point or thermal term, and no vibrations were calculated. The free atom is in each method's lowest state, which needn't be the real atom's.", "search": "The learned potentials PET-MAD-S v1.6.0 and PET-OMat-S v1.0.0 (with D3) and a third one relaxed 450 random, grown and altered starts, and any that split or came within 4.3 Å of its periodic image was dropped. r²SCAN+rVV10 at 450 eV on a 1×1 k-mesh shifted off Γ began to relax 20 of their low structures, and went on with 9, of which 5 had the full settings. A potential also chose some of the relaxations' steps, but every structure here ends on DFT's own forces (at most 0.06 eV/Å, or 0.08 in the other relaxed methods).", "definitions": "A cluster is heaped if an atom sits on top of others, or stands over 1.2 Å above one and clearly further from the slab, so an upright one counts. Any other is called flat, and can be tilted, puckered or even three-dimensional. Either may be a saddle. One under which a bond of the slab has parted counts apart, as reacted. Reactions, alloying and defects weren't searched for. But for their difference, the energies are of the lower of flat and heaped, and a positive binding is a gain.", "known_errors": "This method missed our own marks against measurements. In r²SCAN+rVV10, dimers' binding on metals had a median error of 47% (0.09 eV; always guessing the measured median gives 34%), too strong in 6 of 14, with the right sign in 10 of 11 changes over 0.1 eV. Lone atoms' binding, nearly all on metals, had a median error of 26% (0.53 eV; always guessing the measured median gives 15%), too strong in 21 of 26, with the right sign in 48 of 62 changes over 0.1 eV. Whether the flat cluster of six is the lower gave the observed wetting in 50 of 59 pairs, and wrongly said 'wets' in 9 and 'does not wet' in 0, while guessing that metals alone are wetted gets 50. No nitride, silica or passivated face was among these. A search of twice the effort from another seed, on 25 random pairs of this sort, ended over 0.1 eV lower for 8 of 129 structures and as much higher for 1 (by at most 1.2 eV, or 11% of that one's binding against free atoms). It found 6 forms that the first hadn't, and missed 3. With a denser mesh (and a metal one layer thicker) or a wider sheet, the binding per atom of 12 clusters of four against free atoms moved by at most 0.09 eV (2%). Heaped less flat moved by at most 0.11 eV (10% of its mean size), but for one case whose new search missed the lowest heap, by 2.0 eV.", "doubts": ["Some of these results are doubtful; see the notes after them."], "note": "Its flat form's atoms differ in height by 1.3 Å, so that form isn't a level layer.", "energies_eV": {"heaped less flat, for the whole cluster (positive if flat is lower)": {"r²SCAN+rVV10": -0.09, "PBEsol": -0.1, "rev-vdW-DF2": -0.15, "HSE06+D3(BJ)": -0.06}, "binding per atom, against lone adatoms": {"r²SCAN+rVV10": 1.2, "PBEsol": 1.19, "rev-vdW-DF2": 1.05, "HSE06+D3(BJ)": 1.05}, "binding of the last atom, against a lone adatom": {"r²SCAN+rVV10": 1.69, "PBEsol": 1.72, "rev-vdW-DF2": 1.54}, "energy per atom over the bulk metal": {"r²SCAN+rVV10": 1.82, "PBEsol": 1.82, "rev-vdW-DF2": 1.6}, "binding per atom, against free atoms": {"r²SCAN+rVV10": 1.92, "PBEsol": 1.99, "rev-vdW-DF2": 1.75, "HSE06+D3(BJ)": 1.88}, "binding against two clusters, of 2 and 2 atoms": {"r²SCAN+rVV10": 2.57, "PBEsol": 2.93, "rev-vdW-DF2": 2.34, "HSE06+D3(BJ)": 2.2}}, "agreement_on_the_sign": {"heaped less flat, for the whole cluster (positive if flat is lower)": "all 4 methods agree", "binding per atom, against lone adatoms": "all 4 methods agree"}, "reacted_over_the_lowest_intact_in_r²SCAN+rVV10_eV": -0.42, "structures_in_r²SCAN+rVV10": {"surface_cell_ang": [[12.86, 0.0], [-2.05, 12.69]], "flat": {"shape": "planar", "raised_atoms": 0, "distances_between_neighbours_ang": [2.49, 2.49, 2.51, 2.52, 2.92], "each_atom's_nearest_in_the_slab_ang": ["O 2.02", "O 2.00", "H 2.79", "H 2.56"], "heights_over_the_clean_slab's_highest_atom_but_H_ang": [1.69, 1.69, 1.31, 2.64], "largest_move_of_a_slab_atom_but_H_ang": 0.48, "bader_charge_e": 0.35, "atoms'_Hirshfeld_moments_muB": [0.0, 0.0, 0.0, 0.0], "moment_of_the_cell_muB": 0.0, "highest_filled_and_lowest_empty_level_on_the_mesh_from_the_vacuum_eV": [-4.17, -3.25], "binding_within_the_cluster_lifted_off_and_frozen_eV": 6.47, "binding_of_that_frozen_cluster_to_the_slab_eV": 1.12, "distance_to_its_periodic_image_ang": 10.4, "atoms_from_its_middle_ang": ["Al 1.01 -1.06 -0.14", "Al -1.08 0.98 -0.14", "Al 1.36 1.40 -0.52", "Al -1.28 -1.32 0.81"], "nearest_slab_atoms_ang": ["O -2.35 1.50 -1.61", "O 1.60 -2.13 -1.74", "H -1.72 -1.95 -1.63", "H -3.28 1.24 -1.48", "H 1.47 -3.10 -1.78", "H 2.93 3.53 -1.43", "Si 1.75 -1.38 -3.24", "Si -2.01 1.96 -3.19", "O -2.42 -2.37 -2.17"]}, "heaped": {"shape": "planar", "raised_atoms": 2, "distances_between_neighbours_ang": [2.48, 2.49, 2.51, 2.55, 2.79], "each_atom's_nearest_in_the_slab_ang": ["O 1.92", "H 3.13", "H 3.13", "H 3.11, H 3.13"], "heights_over_the_clean_slab's_highest_atom_but_H_ang": [1.5, 3.3, 3.45, 1.62], "largest_move_of_a_slab_atom_but_H_ang": 0.35, "atoms'_Hirshfeld_moments_muB": [0.0, 0.0, 0.0, 0.0], "moment_of_the_cell_muB": 0.0, "highest_filled_and_lowest_empty_level_on_the_mesh_from_the_vacuum_eV": [-4.35, -3.46], "binding_within_the_cluster_lifted_off_and_frozen_eV": 6.51, "binding_of_that_frozen_cluster_to_the_slab_eV": 1.18, "distance_to_its_periodic_image_ang": 10.5, "atoms_from_its_middle_ang": ["Al 0.54 -0.87 -0.97", "Al -1.05 -1.59 0.83", "Al -0.48 0.83 0.98", "Al 1.00 1.63 -0.84"], "nearest_slab_atoms_ang": ["O 1.34 -1.85 -2.42", "H 1.29 -2.82 -2.43", "H 2.90 3.80 -2.02", "H -1.92 1.02 -1.79", "H -2.10 -2.40 -2.01", "Si 1.61 -1.13 -3.93", "O 0.30 -0.28 -4.27"]}, "reacted": {"shape": "three-dimensional", "distances_between_neighbours_ang": [2.41, 2.56, 2.65, 2.8, 2.92], "each_atom's_nearest_in_the_slab_ang": ["O 1.82", "O 2.00", "O 1.96", "O 3.45"], "heights_over_the_clean_slab's_highest_atom_but_H_ang": [-0.06, 1.44, 0.98, 2.44], "slab_bonds_parted": {"O–Si": 1}, "largest_move_of_a_slab_atom_but_H_ang": 1.67, "bader_charge_e": 1.91, "atoms'_Hirshfeld_moments_muB": [0.0, 0.0, 0.0, 0.0], "moment_of_the_cell_muB": 0.0, "highest_filled_and_lowest_empty_level_on_the_mesh_from_the_vacuum_eV": [-4.23, -2.82], "distance_to_its_periodic_image_ang": 10.3, "atoms_from_its_middle_ang": ["Al -0.71 0.35 -1.26", "Al -0.68 -2.01 0.24", "Al 1.65 0.97 -0.22", "Al -0.26 0.69 1.24"], "nearest_slab_atoms_ang": ["O -1.68 -1.18 -1.27", "O 3.14 0.83 -1.49", "Si 0.08 0.71 -3.53", "H 4.03 1.11 -1.18", "H -0.33 3.42 -0.93", "Si -2.78 -1.82 -2.29", "O 0.37 2.34 -3.53", "O 1.61 0.04 -3.53", "Si 3.12 0.27 -3.10"]}}, "states_in_HSE06+D3(BJ)": {"flat": {"moment_of_the_cell_muB": 0.0, "highest_filled_and_lowest_empty_level_on_the_mesh_from_the_vacuum_eV": [-4.38, -3.07]}, "heaped": {"moment_of_the_cell_muB": 0.0, "highest_filled_and_lowest_empty_level_on_the_mesh_from_the_vacuum_eV": [-4.55, -3.26]}, "clean slab": {"band_edges_from_the_vacuum_on_a_2x2_mesh_through_Gamma_eV": [-9.17, -1.4]}, "D3's_part_of_heaped_less_flat_which_can_jump_with_coordination_eV": 0.14}, "lone_adatom": {"binding_against_the_free_atom_eV": {"r²SCAN+rVV10": 0.72, "PBEsol": 0.8, "rev-vdW-DF2": 0.7, "HSE06+D3(BJ)": 0.83}, "in_r²SCAN+rVV10": {"each_atom's_nearest_in_the_slab_ang": ["O 2.20"], "heights_over_the_clean_slab's_highest_atom_but_H_ang": [1.43], "largest_move_of_a_slab_atom_but_H_ang": 0.23, "bader_charge_e": 0.23, "atoms'_Hirshfeld_moments_muB": [0.7], "moment_of_the_cell_muB": 1.0, "highest_filled_and_lowest_empty_level_on_the_mesh_from_the_vacuum_eV": [-3.32, -1.91]}}, "free_atom's_unpaired_electrons": {"r²SCAN+rVV10": 1.0, "PBEsol": 1.0, "rev-vdW-DF2": 1.0, "HSE06+D3(BJ)": 1.0}, "bulk_metal_cohesive_energy_eV": {"r²SCAN+rVV10": 3.74, "PBEsol": 3.81, "rev-vdW-DF2": 3.35}, "clean_slab_in_r²SCAN+rVV10": {"band_edges_from_the_vacuum_on_a_2x2_mesh_through_Gamma_eV": [-8.31, -1.59]}, "other_runs": "Those of the lone adatom, the clean slab and the other references are in this pair's record of two atoms, and each smaller cluster's in its own.", "notes_on_the_results": {"doubts": ["Under the flat cluster of 3, a slab atom over 4.5 Å away moved by 1.4 Å, so its energy may include a change of the surface itself.", "Under the flat cluster, a slab atom over 4.5 Å away moved by 1.3 Å, so its energy may include a change of the surface itself.", "With 3 and 4 Al a reacted structure lies lower in r²SCAN+rVV10, so the intact ones that the energies use are only metastable."]}, "run_times": ["relaxations with a learned potential, and not DFT, 5 runs (116 atoms): 1 to 28 s each on one shared H100.", "search for a cluster's structures on the learned potential PET-MAD-S v1.6.0 (116 atoms): 835 s on 8 vCPUs (Intel Xeon).", "search for a cluster's structures on the learned potential PET-OMat-S v1.0.0 (116 atoms): 798 s on 8 vCPUs (Intel Xeon).", "r²SCAN+rVV10 points of a first look at a cluster, in the DFT code, 11 runs (116 atoms): 88 to 296 s each on 8 vCPUs (AMD EPYC, Intel Xeon).", "r²SCAN+rVV10 points of a first look at a cluster (first steps chosen on PET-OMat-S v1.0.0, corrected to them), in the DFT code, 5 runs (116 atoms): 148 to 359 s each on 8 vCPUs (AMD EPYC, Intel Xeon).", "r²SCAN+rVV10 points of a first look at a cluster (first steps chosen on PET-MAD-S v1.6.0, corrected to them), in the DFT code, 4 runs (116 atoms): 183 to 564 s each on 8 vCPUs (Intel Xeon).", "r²SCAN+rVV10 points that relax a cluster, in the DFT code, 9 runs (116 atoms): 57 to 277 s each on 8 vCPUs (AMD EPYC, Intel Xeon).", "r²SCAN+rVV10 points that relax a cluster, with the search for lower states, in the DFT code, 5 runs (116 atoms): 290 to 647 s each on 16 vCPUs (AMD EPYC, Intel Xeon).", "PBEsol points that relax a cluster, with the search for lower states, in the DFT code, 2 runs (116 atoms): 142 to 193 s each on 16 vCPUs (AMD EPYC, Intel Xeon).", "rev-vdW-DF2 points that relax a cluster, with the search for lower states, in the DFT code, 2 runs (116 atoms): 166 to 247 s each on 16 vCPUs (AMD EPYC).", "HSE06+D3(BJ) single point of a cluster on its slab, with the search for lower states, in the DFT code, 2 runs (116 atoms): 1,098 to 1,510 s each on 32 vCPUs (Intel Xeon).", "r²SCAN+rVV10 single points of a cluster lifted off its slab, with the search for lower states, in the DFT code, 2 runs (4 atoms): 139 to 146 s each on 8 vCPUs (AMD EPYC 9755)."]}